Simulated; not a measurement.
{"series": "Wet etching by HO₂⁻, as an oxidant, with 4 further water molecules: Si(SiH₃)–SiH₃, with OH or F on the centre", "what_changes": "the number of F groups on the centre", "about": "These values are gathered from the members' own records, and the series may have further members that aren't given here. A pair of members is compared in the methods that have both. The methods disagree on it if two put it in opposite orders, each by more than any stated margin, and it's otherwise too close to tell if one is within that margin. Signs are counted likewise. A percentage is null where the mean size is within the margin. Agreement between methods doesn't show that they're right.", "quantities": [{"quantity": "the free-energy barrier at 25 °C, in kJ/mol, as the largest rise from the separate reactants, their complex or an intermediate", "methods_and_checks": ["Each cluster is a free molecule, whose name gives the bond that breaks after a dash, or as atoms 1 and 2 of its SMILES, and one step's rate isn't a film's etch rate. The functionals' values are def2-TZVPD single points by PySCF 2.15.1, in SMD water unless another continuum is named, on B3LYP-D4's structures, which a learned potential proposed, and with B3LYP-D4's vibrations. Any CCSD(T) is Psi4 1.11's DLPNO, with MP2's correction to the basis limit and ωB97M-V's solvation. The separate reactants are the cluster alone, and the etchant with its waters, each at 1 mol/L but for water, which is pure. Every method's barrier is along the path whose top is the lowest found by ωB97M-V, though it may start from a minimum beside that path, and every method's highest free energy is on that same path, which needn't be the lowest by the other methods. These calculations missed their check against measurements. ωB97M-V's barriers are 13 kJ/mol (17%) off on average for molecules in water, and order 49 of 53 clearly different pairs rightly, but its differences are about as far off as the measured ones are large. Against films' etch rates it's 27 kJ/mol (30%) off for Si, Ge and their compounds, and 44 (54%) too low for metals' oxides. It orders only 24 of 35 clear pairs of films rightly, and wrongly makes nitride faster than silica in dilute HF, and Ge slower than Si in H₂O₂.", "In our oxidations by peroxides, ωB97M-V is on average 14 kJ/mol (about 12% of the barrier) above CCSD(T) at 100 highest saddles whose O–O is over 1.7 Å, by up to 49, but on average level with it at 292 shorter ones. So a barrier with a long O–O is probably too high, and its choice between two mechanisms with unlike O–O lengths is unreliable.", "The products' complex is the lowest oxidised form that was found, which may lie further steps beyond the last saddle."], "members": [{"member": "Si(SiH₃)(OH)₂–SiH₃", "note": "Oxidation in several steps.", "ωB97M-V": 31.4, "PBE0-D3(BJ)": 42.0, "r²SCAN-D4": 34.9, "LC-ωPBE-D3(BJ)": 59.3, "ωB97M-V in C-PCM": 28.6}, {"member": "Si(SiH₃)F₂–SiH₃", "note": "Oxidation in several steps. Its record lists a doubt.", "ωB97M-V": 36.0, "PBE0-D3(BJ)": 39.4, "r²SCAN-D4": 33.7, "LC-ωPBE-D3(BJ)": 49.5, "ωB97M-V in C-PCM": 35.2}], "agreement": {"margin": 4.0, "all methods": {"on_each_member's_sign": {"agree": 2, "disagree": 0}, "on_each_pair's_order": {"agree": 0, "disagree": 1}}, "PBE0-D3(BJ) against ωB97M-V": {"on_each_member's_sign": {"agree": 2, "disagree": 0}, "on_each_pair's_order": {"agree": 0, "disagree": 0, "too_close_to_tell": 1}, "mean_difference": 7.0, "mean_absolute_difference_as_percent_of_the_mean_size": 20.8, "mean_absolute_difference_in_changes_between_members_as_percent_of_their_mean_size": 156.5}, "r²SCAN-D4 against ωB97M-V": {"on_each_member's_sign": {"agree": 2, "disagree": 0}, "on_each_pair's_order": {"agree": 0, "disagree": 0, "too_close_to_tell": 1}, "mean_difference": 0.6, "mean_absolute_difference_as_percent_of_the_mean_size": 8.6, "mean_absolute_difference_in_changes_between_members_as_percent_of_their_mean_size": 126.1}, "LC-ωPBE-D3(BJ) against ωB97M-V": {"on_each_member's_sign": {"agree": 2, "disagree": 0}, "on_each_pair's_order": {"agree": 0, "disagree": 1}, "mean_difference": 20.7, "mean_absolute_difference_as_percent_of_the_mean_size": 61.4, "mean_absolute_difference_in_changes_between_members_as_percent_of_their_mean_size": 313.0}, "ωB97M-V in C-PCM against ωB97M-V": {"on_each_member's_sign": {"agree": 2, "disagree": 0}, "on_each_pair's_order": {"agree": 1, "disagree": 0}, "mean_difference": -1.8, "mean_absolute_difference_as_percent_of_the_mean_size": 5.3, "mean_absolute_difference_in_changes_between_members_as_percent_of_their_mean_size": 43.5}}}, {"quantity": "the path's highest free energy above the separate reactants at 25 °C, in kJ/mol", "methods_and_checks": ["Each cluster is a free molecule, whose name gives the bond that breaks after a dash, or as atoms 1 and 2 of its SMILES, and one step's rate isn't a film's etch rate. The functionals' values are def2-TZVPD single points by PySCF 2.15.1, in SMD water unless another continuum is named, on B3LYP-D4's structures, which a learned potential proposed, and with B3LYP-D4's vibrations. Any CCSD(T) is Psi4 1.11's DLPNO, with MP2's correction to the basis limit and ωB97M-V's solvation. The separate reactants are the cluster alone, and the etchant with its waters, each at 1 mol/L but for water, which is pure. Every method's barrier is along the path whose top is the lowest found by ωB97M-V, though it may start from a minimum beside that path, and every method's highest free energy is on that same path, which needn't be the lowest by the other methods. These calculations missed their check against measurements. ωB97M-V's barriers are 13 kJ/mol (17%) off on average for molecules in water, and order 49 of 53 clearly different pairs rightly, but its differences are about as far off as the measured ones are large. Against films' etch rates it's 27 kJ/mol (30%) off for Si, Ge and their compounds, and 44 (54%) too low for metals' oxides. It orders only 24 of 35 clear pairs of films rightly, and wrongly makes nitride faster than silica in dilute HF, and Ge slower than Si in H₂O₂.", "In our oxidations by peroxides, ωB97M-V is on average 14 kJ/mol (about 12% of the barrier) above CCSD(T) at 100 highest saddles whose O–O is over 1.7 Å, by up to 49, but on average level with it at 292 shorter ones. So a barrier with a long O–O is probably too high, and its choice between two mechanisms with unlike O–O lengths is unreliable.", "The products' complex is the lowest oxidised form that was found, which may lie further steps beyond the last saddle."], "members": [{"member": "Si(SiH₃)(OH)₂–SiH₃", "ωB97M-V": 31.4, "PBE0-D3(BJ)": 34.6, "r²SCAN-D4": 27.4, "LC-ωPBE-D3(BJ)": 59.3, "ωB97M-V in C-PCM": 21.7}, {"member": "Si(SiH₃)F₂–SiH₃", "ωB97M-V": 36.0, "PBE0-D3(BJ)": 39.4, "r²SCAN-D4": 33.7, "LC-ωPBE-D3(BJ)": 42.3, "ωB97M-V in C-PCM": 33.9}], "agreement": {"margin": 4.0, "all methods": {"on_each_member's_sign": {"agree": 2, "disagree": 0}, "on_each_pair's_order": {"agree": 0, "disagree": 1}}, "PBE0-D3(BJ) against ωB97M-V": {"on_each_member's_sign": {"agree": 2, "disagree": 0}, "on_each_pair's_order": {"agree": 1, "disagree": 0}, "mean_difference": 3.3, "mean_absolute_difference_as_percent_of_the_mean_size": 9.8, "mean_absolute_difference_in_changes_between_members_as_percent_of_their_mean_size": 4.3}, "r²SCAN-D4 against ωB97M-V": {"on_each_member's_sign": {"agree": 2, "disagree": 0}, "on_each_pair's_order": {"agree": 1, "disagree": 0}, "mean_difference": -3.15, "mean_absolute_difference_as_percent_of_the_mean_size": 9.3, "mean_absolute_difference_in_changes_between_members_as_percent_of_their_mean_size": 37.0}, "LC-ωPBE-D3(BJ) against ωB97M-V": {"on_each_member's_sign": {"agree": 2, "disagree": 0}, "on_each_pair's_order": {"agree": 0, "disagree": 1}, "mean_difference": 17.1, "mean_absolute_difference_as_percent_of_the_mean_size": 50.7, "mean_absolute_difference_in_changes_between_members_as_percent_of_their_mean_size": 469.6}, "ωB97M-V in C-PCM against ωB97M-V": {"on_each_member's_sign": {"agree": 2, "disagree": 0}, "on_each_pair's_order": {"agree": 1, "disagree": 0}, "mean_difference": -5.9, "mean_absolute_difference_as_percent_of_the_mean_size": 17.5, "mean_absolute_difference_in_changes_between_members_as_percent_of_their_mean_size": 165.2}}}]}